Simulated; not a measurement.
{"material": "Fm-3m HfO₂(111) on Fm-3m GeTe(100)", "family": "junctions of semiconductors and insulators", "design": {"substrate": "GeTe Fm-3m", "film": "HfO2 Fm-3m", "fit": 1}, "method": "One abrupt interface between two stoichiometric slabs in vacuum, at 0 K, with the film strained to the substrate. Indices are on the axes of each space group's standard setting. Each crystal was relaxed beforehand in r²SCAN+rVV10 in VASP. The learned potential PET-MAD ranked its faces and endings, and with D3 chose the arrangement, and but for magnetic metals and some other magnets set the film's thinning and inner displacements and each slab's far face, which DFT holds as they are. r²SCAN+rVV10 in our DFT code (PAW, 480 eV, dipole correction) relaxed up to 6 Å on each side of the interface, and the same atoms of each slab alone, for up to three pairs of endings. The values are those of the pair with the highest work of separation less the cost of its two cuts, which is the potential's less what the bare slabs gain in DFT. Band edges are those of the unstrained bulk crystals in HSE06, plus any spin–orbit shift from r²SCAN in VASP, lined up by the atoms' potentials in each slab's middle, and followed to the interface along any field there.", "check_against_measurements": {"summary": "The valence offsets were compared with published measurements on 103 pairs, whatever face was measured, and the conduction offsets on 40, many of them derived from measured gaps. They were 0.91 and 0.93 eV off (root mean square). Half of the valence offsets were within 0.38 eV, but 19 missed by over 1 eV, and the worst by 3.9 eV. Sorted afterwards, those with a face that is said to be made neutral by a partly filled plane, or with a warning of a field, did no better than predicting no change, and those with a gap of over 6 eV were about 1.2 eV off. The work and the dipole are unchecked. About a fifth of the library was added after this comparison: most of its magnets, ordered alloys and semimetals, every crystal of over 24 atoms, and those with Pr, Nd or a noble gas.", "properties": {"valence offset": {"bar": "missed, with a mean error in a change of 0.92 eV, against a bar of 0.35 and 1.76 for predicting no change", "least_change_taken_as_resolved": "0.95 eV"}, "conduction offset": {"bar": "missed, with a mean error in a change of 0.70 eV, against a bar of 0.35 and 1.42 for predicting no change", "least_change_taken_as_resolved": "0.95 eV"}}}, "known_limit": "Our DFT code often warns that a k-mesh, which is shifted off Γ, lacks the crystal's symmetry. For 107 bulk crystals with that warning, the HSE06 gaps were within 0.1 eV of VASP's. Its effect on the slabs is untested.", "warnings": ["Spin–orbit coupling may close or invert GeTe's gap, which these edges don't allow for, so they may be out by a few tenths of an eV.", "Nothing tests how far the two crystals would react in time, or whether this interface could be grown. Other faces, endings or oxygen contents can give very different values."], "substrate": {"formula": "GeTe", "space_group": "Fm-3m", "lattice_lengths_A": [5.945, 5.945, 5.945], "face": "(100)", "cells_in_the_ending": 1, "outer_planes_before_relaxing": "GeTe, GeTe at 3.0 Å", "on_the_relaxed_bare_face": "each element's outermost atom lies at a depth of 0.0 Å for Te and 0.2 Å for Ge", "hse06_gap_eV": 0.28, "r2scan_rvv10_gap_without_spin_orbit_coupling_eV": 0.12, "spin_orbit_coupling_included": true, "bare_ionisation_energy_eV": 4.31, "bare_electron_affinity_eV": 4.03}, "film": {"formula": "HfO2", "space_group": "Fm-3m", "lattice_lengths_A": [5.038, 5.038, 5.038], "face": "(111)", "cells_in_the_ending": 1, "outer_planes_before_relaxing": "O, Hf at 0.7 Å, O at 1.5 Å, O at 2.9 Å", "on_the_relaxed_bare_face": "each element's outermost atom lies at a depth of 0.0 Å for O and 0.8 Å for Hf", "note": "The lattice lengths are the unstrained crystal's, and the bare levels the strained film's.", "hse06_gap_eV": 5.43, "r2scan_rvv10_gap_without_spin_orbit_coupling_eV": 4.29, "spin_orbit_coupling_included": true, "bare_ionisation_energy_eV": 7.98, "bare_electron_affinity_eV": 2.55}, "fit": "5 cells of HfO₂(111) on 3 of GeTe(100), with [1-21] along [001], in 53.0 Å² and 153 atoms; the film is strained by +0.1% and −3.6% in the plane and +2.3% along its normal", "values": {"valence_offset_eV": -3.97, "conduction_offset_eV": 1.18, "work_of_separation_J_per_m2": 0.33, "shortest_distance_across_A": 2.0, "interface_dipole_eV": -0.3, "alignment": "straddling (type I), with the lower conduction edge in GeTe and the higher valence edge in GeTe"}, "standard_errors": {}, "definitions": {"valence_offset_eV": "The film's valence edge less the substrate's.", "conduction_offset_eV": "The film's conduction edge less the substrate's.", "work_of_separation_J_per_m2": "The energy to part the interface into two relaxed slabs, with the film still strained.", "shortest_distance_across_A": "The shortest distance between an atom of the substrate and one of the film.", "interface_dipole_eV": "How far joining raises the film's levels against the substrate's, from where a common vacuum level puts them."}, "search": ["the learned potential PET-MAD, with D3's dispersion, relaxed 32 placings, and has a work of separation of 0.60 J/m² for this one", "GeTe ends, before relaxing and in one cell of its face, in GeTe, GeTe at 3.0 Å", "HfO₂ ends, before relaxing and in one cell of its face, in O, Hf at 0.7 Å, O at 1.5 Å, O at 2.9 Å"], "other_endings": [], "bonding": "shortest distance across 2.00 Å (O–Ge, the film's atom first); contacts within 1.17 times their covalent radii and 0.7 Å of both atoms' shortest: O–Ge 1.9 per nm² at 2.00 Å, Hf–Te 1.9 per nm² at 3.02 Å", "structure": {"cell_A": [[4.204, 4.204, 0.0], [-8.407, 4.204, 0.0], [0.0, 0.0, 57.6]], "symbols": "Ge Te Ge Te Ge Te Ge Te Ge Te Ge Te Ge Te Ge Te Ge Te Ge Te Ge Te Ge Te Ge Te Ge Te Ge Te Ge Te Ge Te Ge Te Ge Te Ge Te Ge Te Ge Te Ge Te Ge Te O Hf O O Hf O O Hf O O Hf O O Hf O O Hf O O Hf O O Hf O O Hf O O Hf O O Hf O O Hf O O Hf O O Hf O O Hf O O Hf O O Hf O O Hf O O Hf O O Hf O O Hf O O Hf O O Hf O O Hf O O Hf O O Hf O O Hf O O Hf O O Hf O O Hf O O Hf O O Hf O O Hf O O Hf O O Hf O", "substrate_atoms": 48, "positions_from_the_learned_potential_A": [[-2.1, 6.47, 7.4], [-4.2, 4.08, 7.23], [-4.21, 4.3, 10.06], [-2.1, 6.2, 10.18], [-2.1, 6.31, 13.2], [-4.2, 4.2, 13.2], [-4.2, 4.2, 16.18], [-2.1, 6.31, 16.18], [-2.1, 6.31, 19.15], [-4.2, 4.2, 19.15], [-4.2, 4.2, 22.12], [-2.1, 6.31, 22.12], [-2.09, 6.08, 25.23], [-4.21, 4.23, 25.06], [-4.29, 3.98, 28.41], [-2.13, 6.18, 28.07], [2.1, 2.27, 7.4], [-4.2, 8.29, 7.23], [-0.0, 0.09, 10.06], [-6.3, 6.2, 10.18], [2.1, 2.1, 13.2], [0.0, 0.0, 13.2], [0.0, 0.0, 16.18], [2.1, 2.1, 16.18], [2.1, 2.1, 19.15], [0.0, 0.0, 19.15], [0.0, 0.0, 22.12], [2.1, 2.1, 22.12], [-6.32, 6.15, 25.21], [-0.01, 0.04, 25.17], [-4.2, 8.12, 27.9], [-6.26, 6.29, 27.97], [-2.1, 2.27, 7.4], [0.0, 4.08, 7.23], [-0.0, 4.3, 10.06], [-2.1, 2.0, 10.18], [-2.1, 2.1, 13.2], [0.0, 4.2, 13.2], [0.0, 4.2, 16.18], [-2.1, 2.1, 16.18], [-2.1, 2.1, 19.15], [0.0, 4.2, 19.15], [0.0, 4.2, 22.12], [-2.1, 2.1, 22.12], [-2.23, 1.97, 25.29], [-0.0, 4.21, 25.06], [0.01, 3.91, 28.41], [-2.22, 2.04, 28.16], [1.17, 3.47, 50.37], [-0.21, 2.1, 49.54], [-0.79, 4.03, 48.78], [-0.19, 2.12, 47.37], [-0.76, 4.07, 46.6], [1.2, 3.51, 45.84], [-0.72, 4.11, 44.37], [1.23, 3.54, 43.61], [-0.18, 2.13, 42.85], [1.24, 3.55, 41.4], [-0.17, 2.14, 40.64], [-0.74, 4.09, 39.88], [-0.16, 2.15, 38.42], [-0.73, 4.1, 37.66], [1.22, 3.53, 36.9], [-0.64, 4.15, 35.44], [1.22, 3.55, 34.67], [-0.36, 2.26, 33.78], [1.25, 3.64, 32.55], [-0.09, 2.14, 31.66], [0.06, 3.87, 30.36], [-1.35, 6.0, 50.37], [-2.73, 4.62, 49.54], [-3.32, 6.56, 48.78], [-2.71, 4.64, 47.37], [-3.28, 6.59, 46.6], [-1.32, 6.03, 45.84], [-3.24, 6.63, 44.37], [-1.29, 6.06, 43.61], [-2.7, 4.65, 42.85], [-1.28, 6.07, 41.4], [-2.69, 4.66, 40.64], [-3.26, 6.61, 39.88], [-2.68, 4.67, 38.42], [-3.25, 6.62, 37.66], [-1.3, 6.05, 36.9], [-3.23, 6.63, 35.38], [-1.24, 6.07, 34.78], [-2.47, 4.67, 33.75], [-1.07, 6.04, 31.72], [-2.79, 4.86, 31.6], [-3.35, 6.83, 30.92], [-2.19, 2.63, 50.37], [0.63, 5.46, 49.54], [-4.16, 3.19, 48.78], [0.65, 5.48, 47.37], [-4.12, 3.23, 46.6], [-2.16, 2.66, 45.84], [-4.08, 3.27, 44.37], [-2.13, 2.7, 43.61], [0.66, 5.49, 42.85], [-2.12, 2.71, 41.4], [0.67, 5.5, 40.64], [-4.1, 3.25, 39.88], [0.68, 5.51, 38.42], [-4.09, 3.26, 37.66], [-2.14, 2.69, 36.9], [-4.04, 3.34, 35.44], [-2.12, 2.74, 34.78], [0.68, 5.71, 33.76], [-2.14, 2.91, 31.74], [0.88, 5.4, 31.58], [-4.31, 4.04, 30.36], [-8.08, 4.31, 50.37], [-5.25, 7.14, 49.54], [2.57, 4.87, 48.78], [-5.23, 7.16, 47.37], [2.6, 4.91, 46.6], [-8.05, 4.35, 45.84], [2.64, 4.95, 44.37], [-8.02, 4.38, 43.61], [-5.22, 7.17, 42.85], [-8.01, 4.39, 41.4], [-5.21, 7.18, 40.64], [2.62, 4.93, 39.88], [-5.2, 7.19, 38.42], [2.63, 4.94, 37.66], [-8.03, 4.37, 36.9], [2.64, 4.96, 35.38], [-8.04, 4.36, 34.68], [-5.21, 7.18, 33.9], [-7.89, 4.5, 32.59], [-5.17, 7.22, 31.79], [2.85, 4.84, 30.92], [-4.72, 5.16, 50.37], [-6.09, 3.78, 49.54], [-6.68, 5.71, 48.78], [-6.07, 3.8, 47.37], [-6.65, 5.75, 46.6], [-4.69, 5.19, 45.84], [-6.6, 5.79, 44.37], [-4.65, 5.22, 43.61], [-6.06, 3.81, 42.85], [-4.64, 5.23, 41.4], [-6.05, 3.82, 40.64], [-6.62, 5.77, 39.88], [-6.04, 3.83, 38.42], [-6.61, 5.78, 37.66], [-4.66, 5.21, 36.9], [-6.62, 5.77, 35.28], [-4.65, 5.21, 34.67], [-5.92, 3.62, 33.77], [-4.55, 5.24, 32.55], [-6.04, 3.89, 31.65], [-6.54, 5.85, 30.99]], "relaxed_positions_A": [[-2.1, 6.47, 7.4], [-4.2, 4.08, 7.23], [-4.21, 4.3, 10.06], [-2.1, 6.2, 10.18], [-2.1, 6.31, 13.2], [-4.2, 4.2, 13.2], [-4.2, 4.2, 16.18], [-2.1, 6.31, 16.18], [-2.1, 6.31, 19.15], [-4.2, 4.2, 19.15], [-4.2, 4.2, 22.12], [-2.1, 6.31, 22.12], [-2.15, 6.1, 25.26], [-4.23, 4.19, 25.17], [-4.27, 4.01, 27.94], [-2.14, 6.29, 28.09], [2.1, 2.27, 7.4], [-4.2, 8.29, 7.23], [-0.0, 0.09, 10.06], [-6.3, 6.2, 10.18], [2.1, 2.1, 13.2], [0.0, 0.0, 13.2], [0.0, 0.0, 16.18], [2.1, 2.1, 16.18], [2.1, 2.1, 19.15], [0.0, 0.0, 19.15], [0.0, 0.0, 22.12], [2.1, 2.1, 22.12], [-6.46, 6.21, 25.29], [-0.03, 0.0, 25.19], [-4.26, 8.2, 27.96], [-6.34, 6.34, 28.07], [-2.1, 2.27, 7.4], [0.0, 4.08, 7.23], [-0.0, 4.3, 10.06], [-2.1, 2.0, 10.18], [-2.1, 2.1, 13.2], [0.0, 4.2, 13.2], [0.0, 4.2, 16.18], [-2.1, 2.1, 16.18], [-2.1, 2.1, 19.15], [0.0, 4.2, 19.15], [0.0, 4.2, 22.12], [-2.1, 2.1, 22.12], [-2.23, 1.94, 24.99], [-0.02, 4.2, 25.09], [0.17, 4.24, 28.54], [-2.18, 2.17, 28.32], [1.88, 4.02, 50.52], [0.5, 2.64, 49.68], [-0.09, 4.58, 48.92], [0.52, 2.66, 47.51], [-0.05, 4.62, 46.74], [1.91, 4.05, 45.98], [-0.01, 4.66, 44.52], [1.94, 4.09, 43.76], [0.53, 2.67, 43.0], [1.95, 4.1, 41.54], [0.54, 2.68, 40.78], [-0.03, 4.64, 40.02], [0.55, 2.69, 38.56], [-0.02, 4.65, 37.8], [1.93, 4.08, 37.04], [-0.01, 4.64, 35.63], [1.93, 4.2, 34.74], [0.54, 2.79, 34.0], [1.93, 4.35, 32.57], [0.66, 2.72, 31.85], [0.36, 4.38, 30.53], [-0.64, 6.54, 50.52], [-2.02, 5.16, 49.68], [-2.61, 7.1, 48.92], [-2.0, 5.18, 47.51], [-2.57, 7.14, 46.74], [-0.62, 6.57, 45.98], [-2.53, 7.18, 44.52], [-0.58, 6.61, 43.76], [-1.99, 5.2, 43.0], [-0.57, 6.62, 41.54], [-1.98, 5.21, 40.78], [-2.55, 7.16, 40.02], [-1.97, 5.22, 38.56], [-2.54, 7.17, 37.8], [-0.59, 6.6, 37.04], [-2.55, 7.2, 35.57], [-0.5, 6.6, 34.9], [-1.87, 5.25, 34.01], [-0.34, 6.43, 32.24], [-2.05, 5.3, 31.88], [-2.54, 7.29, 31.14], [-1.49, 3.18, 50.52], [1.34, 6.0, 49.68], [-3.45, 3.74, 48.92], [1.36, 6.02, 47.51], [-3.42, 3.78, 46.74], [-1.46, 3.21, 45.98], [-3.37, 3.82, 44.52], [-1.42, 3.25, 43.76], [1.37, 6.04, 43.0], [-1.41, 3.25, 41.54], [1.38, 6.05, 40.78], [-3.39, 3.8, 40.02], [1.39, 6.06, 38.56], [-3.38, 3.81, 37.8], [-1.43, 3.24, 37.04], [-3.34, 3.92, 35.61], [-1.39, 3.28, 34.78], [1.38, 6.13, 34.24], [-1.4, 3.3, 32.42], [1.52, 6.13, 31.29], [-3.39, 4.01, 30.91], [-7.37, 4.86, 50.52], [-4.55, 7.69, 49.68], [3.28, 5.42, 48.92], [-4.53, 7.71, 47.51], [3.31, 5.46, 46.74], [-7.34, 4.89, 45.98], [3.35, 5.5, 44.52], [-7.31, 4.93, 43.76], [-4.52, 7.72, 43.0], [-7.3, 4.94, 41.54], [-4.51, 7.73, 40.78], [3.33, 5.48, 40.02], [-4.5, 7.74, 38.56], [3.34, 5.49, 37.8], [-7.32, 4.92, 37.04], [3.44, 5.53, 35.56], [-7.3, 4.94, 34.81], [-4.56, 7.76, 34.01], [-7.2, 5.02, 32.72], [-4.46, 7.83, 31.91], [3.59, 5.47, 30.98], [-4.01, 5.7, 50.52], [-5.39, 4.32, 49.68], [-5.97, 6.26, 48.92], [-5.37, 4.34, 47.51], [-5.94, 6.3, 46.74], [-3.98, 5.73, 45.98], [-5.9, 6.34, 44.52], [-3.94, 5.77, 43.76], [-5.36, 4.36, 43.0], [-3.94, 5.78, 41.54], [-5.35, 4.37, 40.78], [-5.92, 6.32, 40.02], [-5.34, 4.38, 38.56], [-5.91, 6.33, 37.8], [-3.95, 5.76, 37.04], [-5.87, 6.29, 35.52], [-3.93, 5.78, 34.83], [-5.24, 4.19, 33.95], [-3.85, 5.81, 32.7], [-5.26, 4.35, 31.86], [-5.78, 6.39, 31.17]], "largest_force_eV_per_A": 0.075}, "run_times": ["structure search with the learned potential PET-MAD and D3 (153 atoms): 555 s on 16 vCPUs (AMD EPYC).", "r²SCAN+rVV10 potentials and edges of a bulk crystal in our DFT code, 2 runs (2 to 3 atoms): 3 to 7 s each on 16 vCPUs (AMD EPYC, Intel Xeon).", "HSE06 band edges of a bulk crystal in our DFT code, 2 runs (2 to 3 atoms): 5 to 8 s each on 16 vCPUs (AMD EPYC, Intel Xeon).", "r²SCAN+rVV10 relaxation of a slab in our DFT code, 4 runs (48 to 153 atoms): 39 to 2,060 s each on 16 vCPUs (AMD EPYC).", "r²SCAN+rVV10 single point of a slab in our DFT code, 3 runs (48 to 153 atoms): 25 to 345 s each on 16 vCPUs (AMD EPYC)."]}